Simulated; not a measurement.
{"property": "how strain changes a point defect's energies", "host": "rutile GeO2", "formula": "GeO2", "defect": "Al on a site of Ge paired with an interstitial H", "symbol": "Al_Ge–H_i", "method": "Plane-wave PAW DFT, in a supercell of 144 sites with one k-point away from Γ, Gaussian smearing of 0.01 eV and no symmetry, at 0 K and without vibrations, dispersion or spin–orbit coupling. Each charge starts from its own lowest site, structure and spin, which a search of many sites, rebonded shapes and random moves had found in r²SCAN and HSE06, without strain and with an older build. HSE06 relaxed the atoms to 0.005 eV/Å without strain, and to 0.01 at each strain of the series. DD-r²SCAN and r²SCAN each moved the atoms again, without strain. Each method has its own lattice and elastic constants, and its cutoff's middle is 510 eV in HSE06, 570 eV in DD-r²SCAN and 570 eV in r²SCAN. DD-r²SCAN is a dielectric-dependent global hybrid on r²SCAN, whose 24.9% of exact exchange is the inverse of r²SCAN's optical permittivity. G₀W₀ gives only the slope of the host's gap, on r²SCAN's orbitals and lattice and among 4×4×4 k-points, and warned that its gap or screening isn't converged. Each relaxed cell was searched for lower electronic states. A strained one starts from the unstrained structure and magnetic order, so another form may come lower under strain. Dipoles come from the stress less the perfect supercell's, averaged over the defect's own symmetry.", "known_error": "Against measurements, and as a share of their mean size, HSE06 missed the volumes of 12 dopants in Si, Ge, GaAs and diamond by 20% on average, the pressure shifts of 16 levels in Si, Ge, GaAs and InP by 19%, and the traceless dipoles of 6 defects in Si and diamond by 26%, with every clear sign right. Most of those levels' shifts are largely the band's own. No other host was checked, and so no oxide or nitride.", "definitions": "Strain and stress are positive in tension. The conventional cell's a lies along x and its b in the plane of x and y, and tensors are listed as xx, yy, zz, yz, xz and xy. The elastic dipole is minus the formation energy's slope in the strain, with the atoms' chemical potentials fixed. The relaxation volume is that energy's slope in the pressure, where 1 Å³ is 6.24 meV/GPa. It's the crystal's change of volume at a fixed number of sites. An atom's listed neighbours are only its nearest, and may leave out bonds that are over about a tenth longer. Under biaxial strain the crystal is a film on the named plane with a free face, and under uniaxial stress a bar along the named direction with free sides, both by linear elasticity. Slopes are for the printed orientation under each equivalent plane or direction. The series takes at each sign the one that lowers the energy most, as if the defect could turn. The values hold only for the printed form and its copies under the host's symmetry. Any form on an unlike site or along an unlike bond wasn't strained, though it can lie close in energy and have slopes of the other sign.", "notes": [], "host_crystal": {"space_group": "P4_2/mnm", "a_b_c_Å": {"HSE06": [4.408, 4.408, 2.861], "DD-r²SCAN": [4.369, 4.369, 2.844], "r²SCAN": [4.412, 4.412, 2.87]}, "volume_per_atom_Å3": {"HSE06": 9.27, "DD-r²SCAN": 9.05, "r²SCAN": 9.31}, "bulk_modulus_GPa": {"HSE06": 244, "DD-r²SCAN": 274, "r²SCAN": 241}, "elastic_constants_in_HSE06_GPa": {"C11": 330, "C12": 179, "C13": 183, "C33": 603, "C44": 158, "C66": 261}, "band_gap_eV": {"HSE06": 3.85, "DD-r²SCAN": 5.43, "r²SCAN": 2.5}, "gap_under_pressure_meV_per_GPa": {"HSE06": 52.8, "DD-r²SCAN": 52.1, "r²SCAN": 51.4, "G₀W₀": 64.3}}, "states": [{"charge": 0, "net_spin_μB": 0, "structure_in_HSE06": {"point_group_within_0.1_Å": "1", "in_words": "One Al has 6 O at 1.82 to 1.99 Å, and lies on a site of Ge, which in the perfect crystal has 6 neighbours at a mean 1.88 Å. One H lies between the sites, with 1 O at 0.98 Å.", "nearest_atoms_Å": ["Al 0.10 0.91 0.73", "H -0.09 -0.91 -0.73", "O -0.71 -0.15 -0.76", "O 0.92 1.72 2.14", "O 0.90 1.70 -0.77", "O -0.79 -0.01 2.10", "O -1.31 2.18 0.66", "O 1.43 -0.50 0.66"]}, "Bader_charges_and_volumes_in_HSE06": "Al +2.60 e and 3.2 Å³; H +0.63 e and 1.2 Å³; the perfect host's Ge +2.64 e and 5.9 Å³; the perfect host's O -1.32 e and 11.0 Å³", "elastic_dipole_eV": {"HSE06": [5.8, 1.1, 1.5, -0.2, -0.4, 3.1], "DD-r²SCAN": [6.4, 1.5, 1.8, -0.2, -0.4, 3.2], "r²SCAN": [5.8, 0.8, 1.4, -0.3, -0.4, 3.1]}, "relaxation_volume_Å3": {"HSE06": 2.1, "DD-r²SCAN": 2.1, "r²SCAN": 2.0}, "slopes_of_the_formation_energy": {"meV_per_%_of_biaxial_strain": {"(0 0 1)": {"HSE06": -60, "DD-r²SCAN": -68, "r²SCAN": -58}}, "meV_per_%_of_strain_under_uniaxial_stress": {"[1 0 0]": {"HSE06": -51, "DD-r²SCAN": -54, "r²SCAN": -52}, "[0 1 0]": {"HSE06": 18, "DD-r²SCAN": 19, "r²SCAN": 21}}}}], "agreement_of_the_methods": "Each of the defect's volumes and slopes has 3 methods. Of the 4 that aren't close to zero, they agree on every sign, and their range is a median 11% of the largest size.", "series_in_HSE06": {"hydrostatic_pressure": {"volume_change_%": [-1.5, 0.0, 1.5], "pressure_GPa": [3.84, 0.0, -3.49], "band_gap_eV": [4.052, 3.854, 3.665], "charge_0": {"change_in_formation_energy_meV": [47, 0, -48], "mean_distance_from_Al_to_its_6_nearest_O_Å": [1.89, 1.9, 1.91], "mean_distance_from_H_to_its_1_nearest_O_Å": [0.979, 0.978, 0.977]}}, "biaxial_strain_on_(0 0 1)": {"strain_%": [-2.0, -1.0, 0.0, 1.0, 2.0], "stress_GPa": [-8.97, -4.23, 0.0, 3.73, 6.98], "volume_change_per_unit_strain": 1.39, "band_gap_eV": [4.126, 3.977, 3.854, 3.756, 3.685], "charge_0": {"change_in_formation_energy_meV": [117, 59, 0, -62, -128], "mean_distance_from_Al_to_its_6_nearest_O_Å": [1.885, 1.892, 1.9, 1.907, 1.913], "mean_distance_from_H_to_its_1_nearest_O_Å": [0.98, 0.979, 0.978, 0.977, 0.976]}}, "uniaxial_stress_along_[1 0 0]_unless_another_is_named": {"strain_%": [-1.0, 0.0, 1.0], "stress_GPa": [-2.19, 0.0, 2.19], "volume_change_per_unit_strain": 0.38, "band_gap_eV": [3.891, 3.854, 3.829], "charge_0": {"direction": ["[0 1 0]", null, "[1 0 0]"], "change_in_formation_energy_meV": [-19, 0, -50], "mean_distance_from_Al_to_its_6_nearest_O_Å": [1.898, 1.9, 1.902], "mean_distance_from_H_to_its_1_nearest_O_Å": [0.981, 0.978, 0.979]}}}, "run_times": ["HSE06 relaxation and search for lower states of the perfect supercell, in the DFT code (144 atoms): 21 s on one H200.", "HSE06 relaxation and search for lower states, in the DFT code (145 atoms): 29 s on one H100.", "HSE06 relaxations and searches for lower states under strain of the perfect supercell, in the DFT code, 3 runs (144 atoms): 35 to 42 s each on one H200.", "HSE06 relaxations and searches for lower states under strain of the perfect supercell, in the DFT code (144 atoms): 75 s on one H100.", "HSE06 relaxations and searches for lower states under strain, in the DFT code (145 atoms): 167 s on one H100.", "DD-r²SCAN relaxation and search for lower states of the perfect supercell, in the DFT code (144 atoms): 28 s on one H200.", "DD-r²SCAN relaxation and search for lower states, in the DFT code (145 atoms): 34 s on one H100.", "r²SCAN relaxation and search for lower states of the perfect supercell, in the DFT code (144 atoms): 155 s on 8 vCPUs (Intel Xeon).", "r²SCAN relaxation and search for lower states, in the DFT code (145 atoms): 169 s on 8 vCPUs (Intel Xeon)."]}